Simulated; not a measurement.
{"material": "Pnnm RuAs₂(001) on P4₂/nmc HfO₂(101)", "family": "junctions of semiconductors and insulators", "design": {"substrate": "HfO2 P4_2/nmc", "film": "RuAs2", "fit": 1}, "method": "One abrupt interface between two stoichiometric slabs in vacuum, at 0 K, with the film strained to the substrate. Indices are on the axes of each space group's standard setting. Each crystal was relaxed beforehand in r²SCAN+rVV10 in VASP. The learned potential PET-MAD ranked its faces and endings, and with D3 chose the arrangement, and but for magnetic metals and some other magnets set the film's thinning and inner displacements and each slab's far face, which DFT holds as they are. r²SCAN+rVV10 in our DFT code (PAW, 480 eV, dipole correction) relaxed up to 6 Å on each side of the interface, and the same atoms of each slab alone, for up to three pairs of endings. The values are those of the pair with the highest work of separation less the cost of its two cuts, which is the potential's less what the bare slabs gain in DFT. Band edges are those of the unstrained bulk crystals in HSE06, plus any spin–orbit shift from r²SCAN in VASP, lined up by the atoms' potentials in each slab's middle, and followed to the interface along any field there.", "check_against_measurements": {"summary": "The valence offsets were compared with published measurements on 103 pairs, whatever face was measured, and the conduction offsets on 40, many of them derived from measured gaps. They were 0.91 and 0.93 eV off (root mean square). Half of the valence offsets were within 0.38 eV, but 19 missed by over 1 eV, and the worst by 3.9 eV. Sorted afterwards, those with a face that is said to be made neutral by a partly filled plane, or with a warning of a field, did no better than predicting no change, and those with a gap of over 6 eV were about 1.2 eV off. The work and the dipole are unchecked. About a fifth of the library was added after this comparison: most of its magnets, ordered alloys and semimetals, every crystal of over 24 atoms, and those with Pr, Nd or a noble gas.", "properties": {"valence offset": {"bar": "missed, with a mean error in a change of 0.92 eV, against a bar of 0.35 and 1.76 for predicting no change", "least_change_taken_as_resolved": "0.95 eV"}, "conduction offset": {"bar": "missed, with a mean error in a change of 0.70 eV, against a bar of 0.35 and 1.42 for predicting no change", "least_change_taken_as_resolved": "0.95 eV"}}}, "warnings": ["Nothing tests how far the two crystals would react in time, or whether this interface could be grown. Other faces, endings or oxygen contents can give very different values."], "caution": "Some of these results are doubtful; see the notes after them.", "substrate": {"formula": "HfO2", "space_group": "P4_2/nmc", "lattice_lengths_A": [3.564, 3.564, 5.152], "face": "(101)", "cells_in_the_ending": 1, "outer_planes_before_relaxing": "O₂, Hf₂ at 0.9 Å, O₂ at 1.6 Å, O₂ at 3.1 Å", "on_the_relaxed_bare_face": "each element's outermost atom lies at a depth of 0.0 Å for O and 0.8 Å for Hf", "hse06_gap_eV": 6.3, "r2scan_rvv10_gap_without_spin_orbit_coupling_eV": 5.16, "spin_orbit_coupling_included": true, "bare_ionisation_energy_eV": 8.32, "bare_electron_affinity_eV": 2.02}, "film": {"formula": "RuAs2", "space_group": "Pnnm", "lattice_lengths_A": [5.427, 6.193, 2.992], "face": "(001)", "cells_in_the_ending": 1, "outer_planes_before_relaxing": "RuAs₂, RuAs₂ at 1.5 Å, RuAs₂ at 3.0 Å", "on_the_relaxed_bare_face": "each element's outermost atom lies at a depth of 0.0 Å for As and 0.1 Å for Ru", "note": "The lattice lengths are the unstrained crystal's, and the bare levels the strained film's.", "hse06_gap_eV": 1.0, "r2scan_rvv10_gap_without_spin_orbit_coupling_eV": 0.62, "spin_orbit_coupling_included": true, "bare_ionisation_energy_eV": 5.24, "bare_electron_affinity_eV": 4.24}, "fit": "2 cells of RuAs₂(001) on 3 of HfO₂(101), with [010] along [10-1], in 67.0 Å² and 216 atoms; the film is strained by +1.2% and −1.5% in the plane and +0.4% along its normal", "values": {"valence_offset_eV": 3.81, "conduction_offset_eV": -1.49, "work_of_separation_J_per_m2": 1.03, "shortest_distance_across_A": 1.91, "interface_dipole_eV": 0.73, "alignment": "straddling (type I), with the lower conduction edge in RuAs₂ and the higher valence edge in RuAs₂"}, "standard_errors": {}, "definitions": {"valence_offset_eV": "The film's valence edge less the substrate's.", "conduction_offset_eV": "The film's conduction edge less the substrate's.", "work_of_separation_J_per_m2": "The energy to part the interface into two relaxed slabs, with the film still strained.", "shortest_distance_across_A": "The shortest distance between an atom of the substrate and one of the film.", "interface_dipole_eV": "How far joining raises the film's levels against the substrate's, from where a common vacuum level puts them."}, "search": ["the learned potential PET-MAD, with D3's dispersion, relaxed 32 placings, and has a work of separation of 1.25 J/m² for this one", "HfO₂ ends, before relaxing and in one cell of its face, in O₂, Hf₂ at 0.9 Å, O₂ at 1.6 Å, O₂ at 3.1 Å", "RuAs₂ ends, before relaxing and in one cell of its face, in RuAs₂, RuAs₂ at 1.5 Å, RuAs₂ at 3.0 Å"], "other_endings": [], "bonding": "shortest distance across 1.91 Å (As–O, the film's atom first); contacts within 1.17 times their covalent radii and 0.7 Å of both atoms' shortest: As–O 3.0 per nm² at 1.91–1.99 Å, Ru–O 3.0 per nm² at 2.18–2.26 Å, As–Hf 1.5 per nm² at 2.66 Å", "structure": {"cell_A": [[0.0, 6.265, 0.0], [-10.693, 0.0, 0.0], [0.0, 0.0, 56.0]], "symbols": "O O Hf Hf O O O O Hf Hf O O O O Hf Hf O O O O Hf Hf O O O O Hf Hf O O O O Hf Hf O O O O Hf Hf O O O O Hf Hf O O O O Hf Hf O O O O Hf Hf O O O O Hf Hf O O O O Hf Hf O O O O Hf Hf O O O O Hf Hf O O O O Hf Hf O O O O Hf Hf O O O O Hf Hf O O O O Hf Hf O O O O Hf Hf O O O O Hf Hf O O O O Hf Hf O O Ru As As Ru As As Ru As As Ru As As Ru As As Ru As As Ru As As Ru As As Ru As As Ru As As Ru As As Ru As As Ru As As Ru As As Ru As As Ru As As Ru As As Ru As As Ru As As Ru As As Ru As As Ru As As Ru As As Ru As As Ru As As Ru As As Ru As As Ru As As Ru As As Ru As As", "substrate_atoms": 126, "positions_from_the_learned_potential_A": [[-5.36, 5.68, 6.9], [-7.13, 2.24, 7.11], [-7.12, 4.52, 7.83], [-5.35, 1.3, 7.74], [-5.34, 3.64, 8.42], [-7.13, 0.11, 8.66], [-5.35, 1.51, 9.8], [-7.13, 4.26, 10.07], [-7.13, 0.28, 10.71], [-5.35, 3.38, 10.66], [-5.35, 5.68, 11.29], [-7.13, 2.15, 11.56], [-5.35, 3.57, 12.75], [-7.13, 0.02, 13.03], [-7.13, 2.3, 13.62], [-5.35, 5.43, 13.62], [-5.35, 1.45, 14.21], [-7.13, 4.17, 14.5], [-5.35, 5.59, 15.68], [-7.13, 2.05, 15.96], [-7.13, 4.33, 16.55], [-5.35, 1.2, 16.55], [-5.35, 3.47, 17.14], [-7.13, 6.2, 17.43], [-5.35, 1.36, 18.61], [-7.13, 4.08, 18.89], [-7.13, 0.09, 19.48], [-5.35, 3.22, 19.48], [-5.35, 5.5, 20.08], [-7.13, 1.96, 20.36], [-5.39, 3.34, 21.56], [-7.13, 6.1, 21.89], [-7.18, 2.09, 22.36], [-5.35, 5.2, 22.39], [-5.45, 1.32, 23.17], [-7.12, 3.89, 23.41], [-5.21, 5.39, 24.42], [-7.2, 1.82, 25.17], [-7.17, 4.05, 25.42], [-5.33, 0.98, 25.36], [-5.29, 3.22, 26.01], [-6.46, 5.72, 26.52], [-1.8, 5.68, 6.9], [-3.56, 2.24, 7.11], [-3.55, 4.52, 7.83], [-1.79, 1.3, 7.74], [-1.78, 3.64, 8.42], [-3.57, 0.11, 8.66], [-1.79, 1.51, 9.8], [-3.56, 4.26, 10.07], [-3.56, 0.28, 10.71], [-1.78, 3.38, 10.66], [-1.78, 5.68, 11.29], [-3.56, 2.15, 11.56], [-1.78, 3.57, 12.75], [-3.56, 0.02, 13.03], [-3.56, 2.3, 13.62], [-1.78, 5.43, 13.62], [-1.78, 1.45, 14.21], [-3.56, 4.17, 14.5], [-1.78, 5.59, 15.68], [-3.56, 2.05, 15.96], [-3.56, 4.33, 16.55], [-1.78, 1.2, 16.55], [-1.78, 3.47, 17.14], [-3.56, 6.2, 17.43], [-1.78, 1.36, 18.61], [-3.56, 4.08, 18.89], [-3.56, 0.09, 19.48], [-1.78, 3.22, 19.48], [-1.78, 5.5, 20.08], [-3.56, 1.96, 20.36], [-1.68, 3.39, 21.57], [-3.6, 6.16, 21.88], [-3.65, 2.08, 22.42], [-1.78, 5.26, 22.36], [-1.79, 1.29, 23.06], [-3.57, 3.96, 23.2], [-1.93, 5.38, 24.41], [-3.61, 1.93, 24.69], [-3.57, 4.15, 25.24], [-1.82, 1.05, 25.19], [-1.85, 3.23, 25.95], [-3.48, 6.18, 26.25], [-8.93, 5.68, 6.9], [-10.69, 2.24, 7.11], [-10.68, 4.52, 7.83], [-8.92, 1.3, 7.74], [-8.91, 3.64, 8.42], [-0.01, 0.11, 8.66], [-8.91, 1.51, 9.8], [-10.69, 4.26, 10.07], [-10.69, 0.28, 10.71], [-8.91, 3.38, 10.66], [-8.91, 5.68, 11.29], [-10.69, 2.15, 11.56], [-8.91, 3.57, 12.75], [0.0, 0.02, 13.03], [0.0, 2.3, 13.62], [-8.91, 5.43, 13.62], [-8.91, 1.45, 14.21], [0.0, 4.17, 14.5], [-8.91, 5.59, 15.68], [0.0, 2.05, 15.96], [0.0, 4.33, 16.55], [-8.91, 1.2, 16.55], [-8.91, 3.47, 17.14], [0.0, 6.2, 17.43], [-8.91, 1.36, 18.61], [0.0, 4.08, 18.89], [0.0, 0.09, 19.48], [-8.91, 3.22, 19.48], [-8.91, 5.5, 20.08], [0.0, 1.96, 20.36], [-8.91, 3.4, 21.59], [-10.68, 6.16, 21.88], [-10.68, 2.18, 22.4], [-8.93, 5.28, 22.52], [-8.91, 1.27, 23.1], [-10.6, 4.1, 23.37], [-8.66, 5.5, 24.66], [-0.04, 2.0, 24.71], [-0.13, 4.17, 25.42], [-9.1, 1.09, 25.45], [-9.01, 3.36, 26.14], [-0.22, 6.14, 26.05], [-10.04, 3.04, 48.97], [-3.83, 0.77, 49.1], [-0.21, 5.29, 49.1], [-2.02, 6.17, 47.62], [-1.11, 2.19, 47.66], [-2.93, 3.87, 47.66], [-10.04, 3.03, 46.12], [-3.79, 0.75, 46.13], [-0.25, 5.32, 46.13], [-2.02, 6.17, 44.64], [-1.11, 2.19, 44.64], [-2.93, 3.87, 44.64], [-10.04, 3.03, 43.13], [-3.79, 0.75, 43.13], [-0.25, 5.33, 43.13], [-2.02, 6.17, 41.63], [-1.12, 2.19, 41.63], [-2.93, 3.87, 41.63], [-10.04, 3.03, 40.13], [-3.79, 0.75, 40.13], [-0.25, 5.33, 40.13], [-2.02, 6.17, 38.63], [-1.12, 2.19, 38.63], [-2.93, 3.87, 38.63], [-10.04, 3.03, 37.13], [-3.79, 0.75, 37.13], [-0.25, 5.33, 37.13], [-2.02, 6.17, 35.62], [-1.12, 2.19, 35.62], [-2.93, 3.87, 35.62], [-10.04, 3.03, 34.12], [-3.79, 0.75, 34.12], [-0.25, 5.33, 34.12], [-2.02, 6.17, 32.62], [-1.12, 2.19, 32.61], [-2.93, 3.87, 32.61], [-10.06, 3.03, 31.12], [-3.77, 0.75, 31.12], [-0.26, 5.33, 31.12], [-2.04, 6.17, 29.6], [-1.06, 2.21, 29.48], [-2.99, 3.84, 29.47], [-9.95, 3.09, 28.13], [-3.82, 0.7, 28.12], [-0.15, 5.37, 28.3], [-4.7, 3.04, 48.97], [-9.17, 0.77, 49.1], [-5.56, 5.29, 49.1], [-7.36, 6.17, 47.62], [-6.46, 2.19, 47.66], [-8.27, 3.87, 47.66], [-4.69, 3.03, 46.12], [-9.14, 0.75, 46.13], [-5.59, 5.32, 46.13], [-7.37, 6.17, 44.64], [-6.46, 2.19, 44.64], [-8.28, 3.87, 44.64], [-4.7, 3.03, 43.13], [-9.13, 0.75, 43.13], [-5.6, 5.33, 43.13], [-7.37, 6.17, 41.63], [-6.46, 2.19, 41.63], [-8.27, 3.87, 41.63], [-4.7, 3.03, 40.13], [-9.13, 0.75, 40.13], [-5.6, 5.33, 40.13], [-7.37, 6.17, 38.63], [-6.46, 2.19, 38.63], [-8.27, 3.87, 38.63], [-4.7, 3.03, 37.13], [-9.13, 0.75, 37.13], [-5.6, 5.33, 37.13], [-7.37, 6.17, 35.62], [-6.46, 2.19, 35.62], [-8.27, 3.87, 35.62], [-4.7, 3.03, 34.12], [-9.13, 0.75, 34.12], [-5.6, 5.33, 34.12], [-7.36, 6.17, 32.65], [-6.45, 2.19, 32.62], [-8.28, 3.87, 32.62], [-4.67, 3.04, 31.12], [-9.14, 0.76, 31.15], [-5.58, 5.32, 31.17], [-7.35, 6.17, 29.78], [-6.44, 2.18, 29.6], [-8.28, 3.88, 29.62], [-4.79, 3.0, 28.09], [-9.02, 0.75, 28.12], [-5.72, 5.3, 28.22]], "relaxed_positions_A": [[-5.36, 5.68, 6.9], [-7.13, 2.24, 7.11], [-7.12, 4.52, 7.83], [-5.35, 1.3, 7.74], [-5.34, 3.64, 8.42], [-7.13, 0.11, 8.66], [-5.35, 1.51, 9.8], [-7.13, 4.26, 10.07], [-7.13, 0.28, 10.71], [-5.35, 3.38, 10.66], [-5.35, 5.68, 11.29], [-7.13, 2.15, 11.56], [-5.35, 3.57, 12.75], [-7.13, 0.02, 13.03], [-7.13, 2.3, 13.62], [-5.35, 5.43, 13.62], [-5.35, 1.45, 14.21], [-7.13, 4.17, 14.5], [-5.35, 5.59, 15.68], [-7.13, 2.05, 15.96], [-7.13, 4.33, 16.55], [-5.35, 1.2, 16.55], [-5.35, 3.47, 17.14], [-7.13, 6.2, 17.43], [-5.35, 1.36, 18.61], [-7.13, 4.08, 18.89], [-7.13, 0.09, 19.48], [-5.35, 3.22, 19.48], [-5.35, 5.5, 20.08], [-7.13, 1.96, 20.36], [-5.38, 3.35, 21.54], [-7.12, 6.05, 21.85], [-7.17, 2.09, 22.39], [-5.33, 5.2, 22.45], [-5.44, 1.28, 23.09], [-7.11, 3.9, 23.39], [-5.18, 5.43, 24.44], [-7.23, 1.75, 25.02], [-7.19, 4.03, 25.41], [-5.35, 0.99, 25.4], [-5.34, 3.18, 25.84], [-6.51, 5.69, 26.49], [-1.8, 5.68, 6.9], [-3.56, 2.24, 7.11], [-3.55, 4.52, 7.83], [-1.79, 1.3, 7.74], [-1.78, 3.64, 8.42], [-3.57, 0.11, 8.66], [-1.79, 1.51, 9.8], [-3.56, 4.26, 10.07], [-3.56, 0.28, 10.71], [-1.78, 3.38, 10.66], [-1.78, 5.68, 11.29], [-3.56, 2.15, 11.56], [-1.78, 3.57, 12.75], [-3.56, 0.02, 13.03], [-3.56, 2.3, 13.62], [-1.78, 5.43, 13.62], [-1.78, 1.45, 14.21], [-3.56, 4.17, 14.5], [-1.78, 5.59, 15.68], [-3.56, 2.05, 15.96], [-3.56, 4.33, 16.55], [-1.78, 1.2, 16.55], [-1.78, 3.47, 17.14], [-3.56, 6.2, 17.43], [-1.78, 1.36, 18.61], [-3.56, 4.08, 18.89], [-3.56, 0.09, 19.48], [-1.78, 3.22, 19.48], [-1.78, 5.5, 20.08], [-3.56, 1.96, 20.36], [-1.71, 3.39, 21.55], [-3.58, 6.12, 21.84], [-3.64, 2.09, 22.45], [-1.79, 5.25, 22.38], [-1.77, 1.28, 23.03], [-3.59, 3.93, 23.26], [-1.94, 5.37, 24.41], [-3.6, 1.8, 24.65], [-3.57, 4.17, 25.38], [-1.8, 1.04, 25.18], [-1.8, 3.19, 25.87], [-3.43, 6.13, 26.3], [-8.93, 5.68, 6.9], [-10.69, 2.24, 7.11], [-10.68, 4.52, 7.83], [-8.92, 1.3, 7.74], [-8.91, 3.64, 8.42], [-0.01, 0.11, 8.66], [-8.91, 1.51, 9.8], [-10.69, 4.26, 10.07], [-10.69, 0.28, 10.71], [-8.91, 3.38, 10.66], [-8.91, 5.68, 11.29], [-10.69, 2.15, 11.56], [-8.91, 3.57, 12.75], [0.0, 0.02, 13.03], [0.0, 2.3, 13.62], [-8.91, 5.43, 13.62], [-8.91, 1.45, 14.21], [0.0, 4.17, 14.5], [-8.91, 5.59, 15.68], [0.0, 2.05, 15.96], [0.0, 4.33, 16.55], [-8.91, 1.2, 16.55], [-8.91, 3.47, 17.14], [0.0, 6.2, 17.43], [-8.91, 1.36, 18.61], [0.0, 4.08, 18.89], [0.0, 0.09, 19.48], [-8.91, 3.22, 19.48], [-8.91, 5.5, 20.08], [0.0, 1.96, 20.36], [-8.91, 3.41, 21.56], [-10.7, 6.11, 21.83], [-10.67, 2.18, 22.42], [-8.92, 5.29, 22.5], [-8.91, 1.22, 22.95], [-10.61, 4.08, 23.34], [-8.7, 5.47, 24.63], [0.01, 1.94, 24.65], [-0.11, 4.18, 25.39], [-9.08, 1.05, 25.49], [-9.02, 3.28, 26.12], [-0.22, 6.11, 26.02], [-10.11, 2.97, 48.92], [-3.89, 0.71, 49.04], [-0.28, 5.23, 49.04], [-2.08, 6.1, 47.56], [-1.18, 2.12, 47.61], [-2.99, 3.8, 47.61], [-10.11, 2.96, 46.06], [-3.86, 0.68, 46.08], [-0.31, 5.25, 46.08], [-2.09, 6.1, 44.59], [-1.18, 2.12, 44.58], [-3.0, 3.8, 44.58], [-10.11, 2.96, 43.08], [-3.85, 0.68, 43.08], [-0.32, 5.26, 43.08], [-2.09, 6.1, 41.58], [-1.18, 2.12, 41.58], [-3.0, 3.8, 41.58], [-10.11, 2.96, 40.08], [-3.85, 0.68, 40.08], [-0.32, 5.26, 40.08], [-2.09, 6.1, 38.57], [-1.18, 2.12, 38.57], [-3.0, 3.8, 38.58], [-10.11, 2.96, 37.07], [-3.85, 0.68, 37.07], [-0.32, 5.26, 37.07], [-2.09, 6.1, 35.57], [-1.18, 2.12, 35.57], [-3.0, 3.8, 35.57], [-10.11, 2.96, 34.07], [-3.85, 0.68, 34.07], [-0.32, 5.26, 34.07], [-2.1, 6.09, 32.55], [-1.2, 2.12, 32.56], [-3.01, 3.8, 32.52], [-10.14, 2.97, 31.09], [-3.85, 0.69, 31.06], [-0.32, 5.25, 31.1], [-2.1, 6.13, 29.56], [-1.14, 2.16, 29.47], [-3.02, 3.82, 29.3], [-10.03, 3.04, 28.13], [-3.87, 0.66, 28.07], [-0.22, 5.32, 28.3], [-4.76, 2.97, 48.92], [-9.24, 0.71, 49.04], [-5.63, 5.23, 49.04], [-7.43, 6.1, 47.56], [-6.53, 2.12, 47.61], [-8.34, 3.8, 47.61], [-4.76, 2.96, 46.06], [-9.2, 0.68, 46.08], [-5.66, 5.25, 46.08], [-7.43, 6.1, 44.59], [-6.53, 2.12, 44.58], [-8.34, 3.8, 44.58], [-4.76, 2.96, 43.08], [-9.2, 0.68, 43.08], [-5.67, 5.26, 43.08], [-7.43, 6.1, 41.58], [-6.53, 2.12, 41.58], [-8.34, 3.8, 41.58], [-4.76, 2.96, 40.08], [-9.2, 0.68, 40.08], [-5.67, 5.26, 40.08], [-7.43, 6.1, 38.57], [-6.53, 2.12, 38.57], [-8.34, 3.8, 38.58], [-4.76, 2.96, 37.07], [-9.2, 0.68, 37.07], [-5.67, 5.26, 37.07], [-7.43, 6.1, 35.57], [-6.53, 2.12, 35.57], [-8.34, 3.8, 35.57], [-4.76, 2.96, 34.07], [-9.2, 0.68, 34.07], [-5.67, 5.26, 34.07], [-7.42, 6.1, 32.6], [-6.51, 2.13, 32.54], [-8.34, 3.8, 32.58], [-4.74, 2.96, 31.02], [-9.22, 0.68, 31.12], [-5.64, 5.25, 31.12], [-7.43, 6.09, 29.74], [-6.53, 2.09, 29.44], [-8.33, 3.8, 29.61], [-4.84, 2.96, 27.95], [-9.1, 0.71, 28.13], [-5.78, 5.24, 28.2]], "largest_force_eV_per_A": 0.072}, "notes_on_the_results": {"warnings": ["Alone, the slab of RuAs₂ has states deep in its gap, as a face that isn't fully reconstructed does. Its bare levels, the dipole and the work may therefore be far from a real surface's, and so may the line-up where the crystals hardly bond.", "The joined cell has next to no gap in r²SCAN, so the offsets depend on how the states there are filled."]}, "run_times": ["structure search with the learned potential PET-MAD and D3 (216 atoms): 552 s on 16 vCPUs (AMD EPYC).", "r²SCAN+rVV10 potentials and edges of a bulk crystal in our DFT code, 2 runs (6 atoms): 4 to 9 s each on 16 vCPUs (AMD EPYC).", "HSE06 band edges of a bulk crystal in our DFT code, 2 runs (6 atoms): 7 to 8 s each on 16 vCPUs (AMD EPYC).", "r²SCAN+rVV10 relaxation of a slab in our DFT code, 4 runs (90 to 216 atoms): 194 to 3,685 s each on 16 vCPUs (AMD EPYC, Intel Xeon).", "r²SCAN+rVV10 single point of a slab in our DFT code, 3 runs (90 to 216 atoms): 99 to 384 s each on 16 vCPUs (AMD EPYC, Intel Xeon)."]}